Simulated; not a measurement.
{"material": "Pm-3m K₃AuO(110) on Fm-3m CaSe(100)", "family": "junctions of semiconductors and insulators", "design": {"substrate": "CaSe", "film": "K3AuO", "fit": 1}, "method": "One abrupt interface between two stoichiometric slabs in vacuum, at 0 K, with the film strained to the substrate. Indices are on the axes of each space group's standard setting. Each crystal was relaxed beforehand in r²SCAN+rVV10 in VASP. The learned potential PET-MAD ranked its faces and endings, and with D3 chose the arrangement, and but for magnetic metals and some other magnets set the film's thinning and inner displacements and each slab's far face, which DFT holds as they are. r²SCAN+rVV10 in our DFT code (PAW, 480 eV, dipole correction) relaxed up to 6 Å on each side of the interface, and the same atoms of each slab alone, for up to three pairs of endings. The values are those of the pair with the highest work of separation less the cost of its two cuts, which is the potential's less what the bare slabs gain in DFT. Band edges are those of the unstrained bulk crystals in HSE06, plus any spin–orbit shift from r²SCAN in VASP, lined up by the atoms' potentials in each slab's middle, and followed to the interface along any field there.", "check_against_measurements": {"summary": "The valence offsets were compared with published measurements on 103 pairs, whatever face was measured, and the conduction offsets on 40, many of them derived from measured gaps. They were 0.91 and 0.93 eV off (root mean square). Half of the valence offsets were within 0.38 eV, but 19 missed by over 1 eV, and the worst by 3.9 eV. Sorted afterwards, those with a face that is said to be made neutral by a partly filled plane, or with a warning of a field, did no better than predicting no change, and those with a gap of over 6 eV were about 1.2 eV off. The work and the dipole are unchecked. About a fifth of the library was added after this comparison: most of its magnets, ordered alloys and semimetals, every crystal of over 24 atoms, and those with Pr, Nd or a noble gas.", "properties": {"valence offset": {"bar": "missed, with a mean error in a change of 0.92 eV, against a bar of 0.35 and 1.76 for predicting no change", "least_change_taken_as_resolved": "0.95 eV"}, "conduction offset": {"bar": "missed, with a mean error in a change of 0.70 eV, against a bar of 0.35 and 1.42 for predicting no change", "least_change_taken_as_resolved": "0.95 eV"}}}, "known_limit": "Our DFT code often warns that a k-mesh, which is shifted off Γ, lacks the crystal's symmetry. For 107 bulk crystals with that warning, the HSE06 gaps were within 0.1 eV of VASP's. Its effect on the slabs is untested.", "warnings": ["Nothing tests how far the two crystals would react in time, or whether this interface could be grown. Other faces, endings or oxygen contents can give very different values."], "caution": "Some of these results are doubtful; see the notes after them.", "substrate": {"formula": "CaSe", "space_group": "Fm-3m", "lattice_lengths_A": [5.92, 5.92, 5.92], "face": "(100)", "cells_in_the_ending": 1, "outer_planes_before_relaxing": "CaSe, CaSe at 3.0 Å", "on_the_relaxed_bare_face": "each element's outermost atom lies at a depth of 0.0 Å for Se and 0.1 Å for Ca", "hse06_gap_eV": 2.85, "r2scan_rvv10_gap_without_spin_orbit_coupling_eV": 2.46, "spin_orbit_coupling_included": true, "bare_ionisation_energy_eV": 5.03, "bare_electron_affinity_eV": 2.19}, "film": {"formula": "K3AuO", "space_group": "Pm-3m", "lattice_lengths_A": [5.185, 5.185, 5.185], "face": "(110)", "cells_in_the_ending": 1, "outer_planes_before_relaxing": "K, KAuO at 1.8 Å (the cut goes through a plane of K₂, and leaves it partly filled, with K)", "on_the_relaxed_bare_face": "each element's outermost atom lies at a depth of 0.0 Å for K, 1.4 Å for O and 1.6 Å for Au", "note": "The lattice lengths are the unstrained crystal's, and the bare levels the strained film's.", "hse06_gap_eV": 1.41, "r2scan_rvv10_gap_without_spin_orbit_coupling_eV": 0.65, "spin_orbit_coupling_included": true, "bare_ionisation_energy_eV": 2.45, "bare_electron_affinity_eV": 1.04}, "fit": "4 cells of K₃AuO(110) on 9 of CaSe(100), with [1-1-2] along [011], in 157.7 Å² and 246 atoms; the film is strained by +4.9% and −1.1% in the plane and −1.5% along its normal", "values": {"valence_offset_eV": -0.52, "conduction_offset_eV": -1.96, "work_of_separation_J_per_m2": 0.53, "shortest_distance_across_A": 2.16, "interface_dipole_eV": -3.1, "alignment": "staggered (type II), with the lower conduction edge in K₃AuO and the higher valence edge in CaSe"}, "standard_errors": {}, "definitions": {"valence_offset_eV": "The film's valence edge less the substrate's.", "conduction_offset_eV": "The film's conduction edge less the substrate's.", "work_of_separation_J_per_m2": "The energy to part the interface into two relaxed slabs, with the film still strained.", "shortest_distance_across_A": "The shortest distance between an atom of the substrate and one of the film.", "interface_dipole_eV": "How far joining raises the film's levels against the substrate's, from where a common vacuum level puts them."}, "search": ["the learned potential PET-MAD, with D3's dispersion, relaxed 32 placings, and has a work of separation of 0.58 J/m² for this one", "CaSe ends, before relaxing and in one cell of its face, in CaSe, CaSe at 3.0 Å", "K₃AuO ends, before relaxing and in one cell of its face, in K, KAuO at 1.8 Å (the cut goes through a plane of K₂, and leaves it partly filled, with K)"], "other_endings": [], "bonding": "shortest distance across 2.16 Å (O–Ca, the film's atom first); contacts within 1.17 times their covalent radii and 0.7 Å of both atoms' shortest: O–Ca 1.9 per nm² at 2.16–2.20 Å, K–Se 5.7 per nm² at 2.97–3.44 Å, K–Ca 0.6 per nm² at 3.35 Å", "structure": {"cell_A": [[-12.559, 0.0, 0.0], [-4.186, -12.559, 0.0], [0.0, 0.0, 56.0]], "symbols": "Ca Se Ca Se Ca Se Ca Se Ca Se Ca Se Ca Se Ca Se Ca Se Ca Se Ca Se Ca Se Ca Se Ca Se Ca Se Ca Se Ca Se Ca Se Ca Se Ca Se Ca Se Ca Se Ca Se Ca Se Ca Se Ca Se Ca Se Ca Se Ca Se Ca Se Ca Se Ca Se Ca Se Ca Se Ca Se Ca Se Ca Se Ca Se Ca Se Ca Se Ca Se Ca Se Ca Se Ca Se Ca Se Ca Se Ca Se Ca Se Ca Se Ca Se Ca Se Ca Se Ca Se Ca Se Ca Se Ca Se Ca Se Ca Se Ca Se Ca Se Ca Se Ca Se Ca Se K K Au O K K K Au O K K K Au O K K K Au O K K K Au O K K K Au O K K K Au O K K K Au O K K K Au O K K K Au O K K K Au O K K K Au O K K K Au O K K K Au O K K K Au O K K K Au O K K K Au O K K K Au O K K K Au O K K K Au O K K K Au O K K K Au O K K K Au O K K K Au O K", "substrate_atoms": 126, "positions_from_the_learned_potential_A": [[-12.56, -8.37, 7.62], [-10.47, -6.28, 7.51], [-10.47, -6.28, 10.48], [-12.56, -8.37, 10.52], [-12.56, -8.37, 13.45], [-10.47, -6.28, 13.45], [-10.47, -6.28, 16.41], [-12.56, -8.37, 16.41], [-12.56, -8.37, 19.37], [-10.47, -6.28, 19.37], [-10.42, -6.32, 22.31], [-12.58, -8.34, 22.29], [-12.54, -8.31, 25.11], [-10.49, -6.23, 25.2], [-12.56, -4.19, 7.62], [-10.47, -2.09, 7.51], [-10.47, -2.09, 10.48], [-12.56, -4.19, 10.52], [-12.56, -4.19, 13.45], [-10.47, -2.09, 13.45], [-10.47, -2.09, 16.41], [-12.56, -4.19, 16.41], [-12.56, -4.19, 19.37], [-10.47, -2.09, 19.37], [-10.41, -2.06, 22.33], [-12.56, -4.17, 22.3], [-12.59, -4.17, 25.13], [-10.46, -2.13, 25.31], [-8.37, -8.37, 7.62], [-6.28, -6.28, 7.51], [-6.28, -6.28, 10.48], [-8.37, -8.37, 10.52], [-8.37, -8.37, 13.45], [-6.28, -6.28, 13.45], [-6.28, -6.28, 16.41], [-8.37, -8.37, 16.41], [-8.37, -8.37, 19.37], [-6.28, -6.28, 19.37], [-6.28, -6.3, 22.39], [-8.37, -8.37, 22.32], [-8.32, -8.4, 26.14], [-6.32, -6.33, 25.38], [-8.37, -4.19, 7.62], [-6.28, -2.09, 7.51], [-6.28, -2.09, 10.48], [-8.37, -4.19, 10.52], [-8.37, -4.19, 13.45], [-6.28, -2.09, 13.45], [-6.28, -2.09, 16.41], [-8.37, -4.19, 16.41], [-8.37, -4.19, 19.37], [-6.28, -2.09, 19.37], [-6.26, -2.09, 22.32], [-8.37, -4.19, 22.27], [-8.34, -4.18, 25.09], [-6.26, -2.11, 25.2], [-8.37, -0.0, 7.62], [-10.47, -10.47, 7.51], [-10.47, -10.47, 10.48], [-8.37, -0.0, 10.52], [-8.37, -0.0, 13.45], [-10.47, -10.47, 13.45], [-10.47, -10.47, 16.41], [-8.37, -0.0, 16.41], [-8.37, -0.0, 19.37], [-10.47, -10.47, 19.37], [-10.46, -10.44, 22.38], [-12.53, -12.55, 22.34], [-12.44, -12.54, 25.83], [-10.44, -10.4, 25.37], [-4.19, -8.37, 7.62], [-14.65, -6.28, 7.51], [-14.65, -6.28, 10.48], [-4.19, -8.37, 10.52], [-4.19, -8.37, 13.45], [-2.09, -6.28, 13.45], [-14.65, -6.28, 16.41], [-4.19, -8.37, 16.41], [-4.19, -8.37, 19.37], [-2.09, -6.28, 19.37], [-2.15, -6.23, 22.4], [-4.17, -8.38, 22.35], [-4.19, -8.37, 25.23], [-14.62, -6.3, 25.5], [-4.19, -4.19, 7.62], [-2.09, -2.09, 7.51], [-2.09, -2.09, 10.48], [-4.19, -4.19, 10.52], [-4.19, -4.19, 13.45], [-2.09, -2.09, 13.45], [-2.09, -2.09, 16.41], [-4.19, -4.19, 16.41], [-4.19, -4.19, 19.37], [-2.09, -2.09, 19.37], [-2.16, -2.15, 22.37], [-4.21, -4.2, 22.33], [-4.31, -4.28, 26.12], [-2.08, -2.04, 25.45], [-4.19, -0.0, 7.62], [-6.28, -10.47, 7.51], [-6.28, -10.47, 10.48], [-4.19, -0.0, 10.52], [-4.19, -0.0, 13.45], [-6.28, -10.47, 13.45], [-6.28, -10.47, 16.41], [-4.19, -0.0, 16.41], [-4.19, -0.0, 19.37], [-6.28, -10.47, 19.37], [-6.32, -10.41, 22.38], [-8.36, -12.54, 22.32], [-8.39, -12.55, 25.16], [-6.22, -10.53, 25.42], [-12.56, -0.0, 7.62], [-14.65, -10.47, 7.51], [-14.65, -10.47, 10.48], [-0.0, -0.0, 10.52], [0.0, 0.0, 13.45], [-14.65, -10.47, 13.45], [-14.65, -10.47, 16.41], [0.0, 0.0, 16.41], [0.0, 0.0, 19.37], [-14.65, -10.47, 19.37], [-14.61, -10.5, 22.31], [-0.02, -0.01, 22.25], [-12.5, -0.04, 25.0], [-14.67, -10.47, 25.24], [-7.7, -9.57, 48.49], [-4.22, -0.52, 47.09], [-10.6, -9.92, 46.92], [-6.56, -11.17, 47.06], [-9.57, -6.66, 45.48], [-7.47, -9.8, 45.08], [-10.7, -9.65, 43.48], [-4.42, -0.23, 43.48], [-8.61, -8.08, 43.48], [-7.56, -9.65, 41.67], [-9.66, -6.51, 41.67], [-4.42, -0.23, 39.87], [-10.7, -9.65, 39.87], [-6.52, -11.22, 39.87], [-9.66, -6.51, 38.06], [-7.56, -9.65, 38.06], [-10.7, -9.65, 36.26], [-4.42, -0.23, 36.26], [-8.61, -8.08, 36.26], [-7.56, -9.65, 34.45], [-9.66, -6.51, 34.45], [-4.47, -0.15, 32.71], [-10.76, -9.78, 32.51], [-6.54, -11.14, 32.6], [-9.53, -6.83, 31.08], [-7.42, -9.72, 30.46], [-10.37, -10.24, 28.53], [-4.19, -0.23, 29.49], [-8.59, -8.15, 28.27], [-10.25, -6.2, 28.16], [-3.51, -6.43, 48.49], [-4.22, -9.94, 47.09], [-6.42, -6.78, 46.92], [-14.94, -8.03, 47.06], [-5.39, -3.52, 45.48], [-3.29, -6.66, 45.08], [-6.52, -6.51, 43.48], [-4.42, -9.65, 43.48], [-4.42, -4.94, 43.48], [-3.38, -6.51, 41.67], [-5.47, -3.37, 41.67], [-4.42, -9.65, 39.87], [-6.52, -6.51, 39.87], [-14.89, -8.08, 39.87], [-5.47, -3.37, 38.06], [-3.38, -6.51, 38.06], [-6.52, -6.51, 36.26], [-4.42, -9.65, 36.26], [-4.42, -4.94, 36.26], [-3.38, -6.51, 34.45], [-5.47, -3.37, 34.45], [-4.61, -9.42, 32.69], [-6.45, -6.5, 32.49], [-14.94, -8.05, 32.61], [-5.24, -3.46, 30.85], [-3.17, -6.65, 30.56], [-6.33, -6.35, 28.56], [-4.32, -9.48, 29.26], [-4.63, -4.19, 28.23], [-6.38, -2.07, 28.17], [-11.88, -3.29, 48.49], [-12.59, -6.8, 47.09], [-2.23, -3.64, 46.92], [-10.75, -4.89, 47.06], [-1.2, -0.38, 45.48], [-11.66, -3.52, 45.08], [-2.33, -3.37, 43.48], [-12.8, -6.51, 43.48], [-12.8, -1.8, 43.48], [-11.75, -3.37, 41.67], [-1.28, -0.23, 41.67], [-12.8, -6.51, 39.87], [-2.33, -3.37, 39.87], [-10.7, -4.94, 39.87], [-1.28, -0.23, 38.06], [-11.75, -3.37, 38.06], [-2.33, -3.37, 36.26], [-12.8, -6.51, 36.26], [-12.8, -1.8, 36.26], [-11.75, -3.37, 34.45], [-1.28, -0.23, 34.45], [-12.8, -6.56, 32.68], [-2.29, -3.46, 32.62], [-10.67, -5.06, 32.59], [-1.05, -0.33, 31.2], [-11.75, -3.43, 30.86], [-2.2, -3.15, 28.66], [-12.71, -7.6, 29.39], [-12.76, -1.65, 29.25], [-5.57, -12.35, 28.03], [-7.7, -0.15, 48.49], [-8.41, -3.66, 47.09], [-10.6, -0.5, 46.92], [-6.56, -1.75, 47.06], [-13.76, -9.8, 45.48], [-7.47, -0.38, 45.08], [-10.7, -0.23, 43.48], [-8.61, -3.37, 43.48], [-12.8, -11.22, 43.48], [-7.56, -0.23, 41.67], [-13.84, -9.65, 41.67], [-8.61, -3.37, 39.87], [-10.7, -0.23, 39.87], [-6.52, -1.8, 39.87], [-13.84, -9.65, 38.06], [-7.56, -0.23, 38.06], [-10.7, -0.23, 36.26], [-8.61, -3.37, 36.26], [-12.8, -11.22, 36.26], [-7.56, -0.23, 34.45], [-13.84, -9.65, 34.45], [-8.55, -3.46, 32.76], [-10.58, -0.3, 32.73], [-6.49, -1.84, 32.54], [-14.01, -9.85, 31.27], [-7.62, -0.41, 30.72], [-10.39, -1.46, 28.41], [-8.54, -3.94, 29.57], [-12.43, -12.42, 28.01], [-13.97, -10.39, 28.16]], "relaxed_positions_A": [[-12.56, -8.37, 7.62], [-10.47, -6.28, 7.51], [-10.47, -6.28, 10.48], [-12.56, -8.37, 10.52], [-12.56, -8.37, 13.45], [-10.47, -6.28, 13.45], [-10.47, -6.28, 16.41], [-12.56, -8.37, 16.41], [-12.56, -8.37, 19.37], [-10.47, -6.28, 19.37], [-10.42, -6.32, 22.3], [-12.58, -8.35, 22.29], [-12.54, -8.32, 25.1], [-10.49, -6.23, 25.21], [-12.56, -4.19, 7.62], [-10.47, -2.09, 7.51], [-10.47, -2.09, 10.48], [-12.56, -4.19, 10.52], [-12.56, -4.19, 13.45], [-10.47, -2.09, 13.45], [-10.47, -2.09, 16.41], [-12.56, -4.19, 16.41], [-12.56, -4.19, 19.37], [-10.47, -2.09, 19.37], [-10.41, -2.06, 22.32], [-12.56, -4.18, 22.31], [-12.59, -4.18, 25.13], [-10.47, -2.14, 25.33], [-8.37, -8.37, 7.62], [-6.28, -6.28, 7.51], [-6.28, -6.28, 10.48], [-8.37, -8.37, 10.52], [-8.37, -8.37, 13.45], [-6.28, -6.28, 13.45], [-6.28, -6.28, 16.41], [-8.37, -8.37, 16.41], [-8.37, -8.37, 19.37], [-6.28, -6.28, 19.37], [-6.28, -6.3, 22.38], [-8.37, -8.37, 22.33], [-8.31, -8.43, 26.14], [-6.33, -6.32, 25.4], [-8.37, -4.19, 7.62], [-6.28, -2.09, 7.51], [-6.28, -2.09, 10.48], [-8.37, -4.19, 10.52], [-8.37, -4.19, 13.45], [-6.28, -2.09, 13.45], [-6.28, -2.09, 16.41], [-8.37, -4.19, 16.41], [-8.37, -4.19, 19.37], [-6.28, -2.09, 19.37], [-6.27, -2.09, 22.32], [-8.37, -4.19, 22.28], [-8.35, -4.19, 25.08], [-6.26, -2.12, 25.22], [-8.37, -0.0, 7.62], [-10.47, -10.47, 7.51], [-10.47, -10.47, 10.48], [-8.37, -0.0, 10.52], [-8.37, 0.0, 13.45], [-10.47, -10.47, 13.45], [-10.47, -10.47, 16.41], [-8.37, 0.0, 16.41], [-8.37, 0.0, 19.37], [-10.47, -10.47, 19.37], [-10.46, -10.45, 22.37], [-12.54, -12.55, 22.36], [-12.45, -12.54, 25.85], [-10.45, -10.4, 25.38], [-4.19, -8.37, 7.62], [-14.65, -6.28, 7.51], [-14.65, -6.28, 10.48], [-4.19, -8.37, 10.52], [-4.19, -8.37, 13.45], [-2.09, -6.28, 13.45], [-14.65, -6.28, 16.41], [-4.19, -8.37, 16.41], [-4.19, -8.37, 19.37], [-2.09, -6.28, 19.37], [-2.15, -6.23, 22.38], [-4.17, -8.38, 22.35], [-4.19, -8.37, 25.22], [-14.62, -6.3, 25.54], [-4.19, -4.19, 7.62], [-2.09, -2.09, 7.51], [-2.09, -2.09, 10.48], [-4.19, -4.19, 10.52], [-4.19, -4.19, 13.45], [-2.09, -2.09, 13.45], [-2.09, -2.09, 16.41], [-4.19, -4.19, 16.41], [-4.19, -4.19, 19.37], [-2.09, -2.09, 19.37], [-2.16, -2.15, 22.36], [-4.2, -4.2, 22.35], [-4.31, -4.28, 26.14], [-2.07, -2.04, 25.47], [-4.19, -0.0, 7.62], [-6.28, -10.47, 7.51], [-6.28, -10.47, 10.48], [-4.19, -0.0, 10.52], [-4.19, 0.0, 13.45], [-6.28, -10.47, 13.45], [-6.28, -10.47, 16.41], [-4.19, 0.0, 16.41], [-4.19, 0.0, 19.37], [-6.28, -10.47, 19.37], [-6.32, -10.41, 22.36], [-8.36, -12.55, 22.32], [-8.39, -12.56, 25.15], [-6.21, -10.54, 25.43], [-12.56, -0.0, 7.62], [-14.65, -10.47, 7.51], [-14.65, -10.47, 10.48], [-0.0, -0.0, 10.52], [0.0, 0.0, 13.45], [-14.65, -10.47, 13.45], [-14.65, -10.47, 16.41], [0.0, 0.0, 16.41], [0.0, 0.0, 19.37], [-14.65, -10.47, 19.37], [-14.61, -10.5, 22.3], [-0.02, -0.01, 22.24], [-12.49, -0.04, 24.98], [-14.68, -10.46, 25.26], [-7.71, -9.54, 48.51], [-4.23, -0.49, 47.11], [-10.62, -9.89, 46.94], [-6.58, -11.14, 47.08], [-9.59, -6.64, 45.5], [-7.49, -9.78, 45.1], [-10.72, -9.63, 43.5], [-4.44, -0.21, 43.5], [-8.62, -8.06, 43.5], [-7.58, -9.63, 41.69], [-9.67, -6.49, 41.69], [-4.44, -0.21, 39.89], [-10.72, -9.63, 39.89], [-6.53, -11.2, 39.89], [-9.67, -6.49, 38.08], [-7.58, -9.63, 38.08], [-10.72, -9.63, 36.28], [-4.44, -0.21, 36.28], [-8.62, -8.06, 36.28], [-7.58, -9.63, 34.47], [-9.67, -6.49, 34.47], [-4.48, -0.1, 32.67], [-10.81, -9.76, 32.57], [-6.56, -11.11, 32.65], [-9.54, -6.81, 31.13], [-7.43, -9.71, 30.36], [-10.39, -10.28, 28.52], [-4.17, -0.22, 29.45], [-8.56, -8.2, 28.29], [-10.18, -6.25, 28.16], [-3.52, -6.4, 48.51], [-4.23, -9.91, 47.11], [-6.43, -6.76, 46.94], [-14.95, -8.0, 47.08], [-5.4, -3.5, 45.5], [-3.3, -6.64, 45.1], [-6.53, -6.49, 43.5], [-4.44, -9.63, 43.5], [-4.44, -4.92, 43.5], [-3.39, -6.49, 41.69], [-5.48, -3.35, 41.69], [-4.44, -9.63, 39.89], [-6.53, -6.49, 39.89], [-14.9, -8.06, 39.89], [-5.48, -3.35, 38.08], [-3.39, -6.49, 38.08], [-6.53, -6.49, 36.28], [-4.44, -9.63, 36.28], [-4.44, -4.92, 36.28], [-3.39, -6.49, 34.47], [-5.48, -3.35, 34.47], [-4.66, -9.38, 32.67], [-6.46, -6.43, 32.56], [-14.96, -8.04, 32.64], [-5.21, -3.43, 30.86], [-3.14, -6.65, 30.53], [-6.32, -6.36, 28.56], [-4.32, -9.48, 29.28], [-4.62, -4.2, 28.28], [-6.39, -2.08, 28.2], [-11.9, -3.26, 48.51], [-12.61, -6.77, 47.11], [-2.25, -3.62, 46.94], [-10.76, -4.86, 47.08], [-1.22, -0.36, 45.5], [-11.67, -3.5, 45.1], [-2.34, -3.35, 43.5], [-12.81, -6.49, 43.5], [-12.81, -1.78, 43.5], [-11.76, -3.35, 41.69], [-1.3, -0.21, 41.69], [-12.81, -6.49, 39.89], [-2.34, -3.35, 39.89], [-10.72, -4.92, 39.89], [-1.3, -0.21, 38.08], [-11.76, -3.35, 38.08], [-2.34, -3.35, 36.28], [-12.81, -6.49, 36.28], [-12.81, -1.78, 36.28], [-11.76, -3.35, 34.47], [-1.3, -0.21, 34.47], [-12.82, -6.54, 32.72], [-2.28, -3.48, 32.69], [-10.69, -5.06, 32.65], [-1.04, -0.27, 31.21], [-11.77, -3.51, 30.85], [-2.16, -3.16, 28.61], [-12.63, -7.63, 29.51], [-12.76, -1.69, 29.35], [-5.51, -12.42, 28.02], [-7.71, -0.12, 48.51], [-8.42, -3.63, 47.11], [-10.62, -0.48, 46.94], [-6.58, -1.72, 47.08], [-13.78, -9.78, 45.5], [-7.49, -0.36, 45.1], [-10.72, -0.21, 43.5], [-8.62, -3.35, 43.5], [-12.81, -11.2, 43.5], [-7.58, -0.21, 41.69], [-13.86, -9.63, 41.69], [-8.62, -3.35, 39.89], [-10.72, -0.21, 39.89], [-6.53, -1.78, 39.89], [-13.86, -9.63, 38.08], [-7.58, -0.21, 38.08], [-10.72, -0.21, 36.28], [-8.62, -3.35, 36.28], [-12.81, -11.2, 36.28], [-7.58, -0.21, 34.47], [-13.86, -9.63, 34.47], [-8.58, -3.43, 32.76], [-10.58, -0.29, 32.79], [-6.51, -1.82, 32.56], [-14.06, -9.86, 31.29], [-7.65, -0.41, 30.71], [-10.41, -1.48, 28.43], [-8.52, -3.95, 29.61], [-12.44, -12.41, 28.05], [-13.95, -10.37, 28.17]], "largest_force_eV_per_A": 0.055}, "notes_on_the_results": {"warnings": ["K₃AuO's bare levels, and so the dipole, are those of its partly filled plane, and may be far from a real surface's. So may the line-up, where the crystals hardly bond.", "The joined cell has rearranged, moving an atom of K in K₃AuO by 1.8 Å, and another search could end elsewhere."]}, "run_times": ["structure search with the learned potential PET-MAD and D3 (246 atoms): 376 s on 16 vCPUs (AMD EPYC).", "r²SCAN+rVV10 potentials and edges of a bulk crystal in our DFT code, 2 runs (2 to 5 atoms): 5 to 9 s each on 16 vCPUs (AMD EPYC).", "HSE06 band edges of a bulk crystal in our DFT code, 2 runs (2 to 5 atoms): 5 s each on 16 vCPUs (AMD EPYC).", "r²SCAN+rVV10 relaxation of a slab in our DFT code, 3 runs (120 to 246 atoms): 163 to 3,555 s each on 16 vCPUs (Intel Xeon).", "r²SCAN+rVV10 single point of a slab in our DFT code, 3 runs (120 to 246 atoms): 133 to 1,138 s each on 16 vCPUs (Intel Xeon)."]}